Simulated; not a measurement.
{"formula": "IrSiS", "space_group": "P2_1/c", "property": "elastic stiffness", "method": {"name": "r²SCAN, from the stresses under strains of about 1% with the atoms relaxed, at 0 K", "program": "dft", "known_error": "In our tests of r²SCAN on semiconductors and insulators without moments, the bulk modulus was typically 6% from the measured one (167 crystals), and the shear modulus 4%, mostly too high (57)."}, "notes": ["The constants are the independent ones, in Voigt's notation, with x along a and y in the plane of a and b.", "The first three moduli are a polycrystal's, as Hill's means of Reuss's and Voigt's bounds, and they give the sound speeds and the Debye temperature. The hydrostatic bulk modulus is a single crystal's, in the limit of zero pressure. The minimum conductivity is Cahill's estimate of what vibrations alone would carry in the same solid fully disordered, at high temperature, and isn't the crystal's.", "An elastically stable crystal can still have unstable vibrations.", "The values leave out spin–orbit coupling.", "The remaining notes are on the crystal's structure and ground state.", "The gap in r²SCAN is typically 20 to 30% too narrow, by our tests."], "values": {"bulk_modulus_GPa": 170, "shear_modulus_GPa": 103, "young_modulus_GPa": 256, "poisson_ratio": 0.25, "elastically_stable": true, "elastic_constants_GPa": {"C11": 290, "C12": 85.5, "C13": 102, "C22": 375, "C23": 90.7, "C33": 321, "C44": 92.3, "C55": 93.0, "C66": 108, "C15": 4.2, "C25": -21.5, "C35": -26.5, "C46": -24.1}, "density_g_per_cm3": 8.76, "hydrostatic_bulk_modulus_GPa": 168, "bulk_modulus_bounds_GPa": [168, 171], "shear_modulus_bounds_GPa": [99.6, 106], "universal_anisotropy_index": 0.33, "bulk_over_shear_modulus": 1.65, "young_moduli_along_x_y_z_GPa": [245, 334, 268], "linear_compressibilities_along_x_y_z_per_TPa": [2.23, 1.73, 1.99], "longitudinal_sound_speed_km_per_s": 5.92, "transverse_sound_speed_km_per_s": 3.42, "mean_sound_speed_km_per_s": 3.8, "debye_temperature_K": 450, "minimum_lattice_thermal_conductivity_W_per_m_K": 1.1}, "structure": {"cell": {"a": 5.861, "b": 5.896, "c": 5.954, "beta": 111.6}, "sites": [["Ir", "4e", 0.2283, 0.005, 0.2079], ["Si", "4e", 0.1606, 0.1304, 0.8164], ["S", "4e", 0.3392, 0.6126, 0.1355]], "relaxed_in": "r²SCAN", "starting_structure": "a guess, made by putting other elements into another crystal's structure, and relaxing or resizing it with learned potentials"}, "ground_state": {"method": "r²SCAN", "program": "dft", "energy_above_hull_meV_per_atom": 0, "magnetic_order": "none"}, "run_times": {"this_property": ["r²SCAN relaxation in a fixed cell for the elastic constants, 8 runs (12 atoms, 96 k-points): from 11 s (6 steps) to 23 s (5 steps) on 16 vCPUs (AMD EPYC), summing to 1.9 min."]}}